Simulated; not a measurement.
{"series": "Thermal ALD from Cu(P(CH3)3)(acac) and AlCl3 and then H2", "what_changes": "the film or its face", "about": "These values are gathered from the members' own records, and the series may have further members that aren't given here. A pair of members is compared in the methods that have both. The methods disagree on it if two put it in opposite orders, each by more than any stated margin, and it's otherwise too close to tell if one is within that margin. Signs are counted likewise. A percentage is null where the mean size is within the margin. Agreement between methods doesn't show that they're right.", "quantities": [{"quantity": "the lowest temperature at which the precursor by itself goes on depositing its metal, or a carbide, nitride, oxide or phosphide of it, in K", "methods_and_checks": ["Our own mean-field simulations of thermal ALD on one face of the film, every 25 °C from 50 to 650 °C, with rate constants from plane-wave DFT: rev-vdW-DF2's structures and vibrations, and each functional's single points. Doses are 10 Pa of the precursor for 2 s and 100 Pa of each co-reactant for 10 s. optB88-vdW is close kin to rev-vdW-DF2, and RPBE has no dispersion, which can give a molecule a false barrier to landing. The model has only the film's own surface and buries free carbon only where a quantity says so, so it can miss the decomposition that ends a real window. It assumes that by-products never return, so that an uphill cycle can run, that a dose of Si or B limits itself, and that just one layer of a compound film can react in a cycle, and mixes freely. It also assumes that H and a co-reactant's own species don't crowd the precursor's, though in DFT's layers they do. Many windows rest on that, so a note gives rev-vdW-DF2's value with shared crowding where it differs. Each cycle has its own list of steps, whose choice can change a carbon-bearing precursor's growth hundreds of times, and decide whether there is any. A full layer can jam, since a step's products need their whole size in it, which can give a false lack of growth. Growth can be very sensitive to those sizes: making one residue 7% smaller cut one cycle's a hundredfold, and giving fragments that differ only in H their own sizes, in place of one, moved some onsets by over 200 K, in several functionals alike. Growth counts as the film's where it's near its composition, the precursor doesn't go on depositing with its residues, and no one foreign solid stays favoured, with over one atom a nm² of its foreign elements on the face, through all the doses (in unlimited growth, the precursor's) of the last cycle, or of most of the last ones where they swing. One usually is after some dose, so a real film may be impure. Growth doesn't count as self-limited where a longer dose of the precursor, or of a co-reactant with Al or Zn, was found to raise the deposit steeply, to several layers. All four functionals put every checked deposition from a halide, a carbonyl or RuO4 too far uphill, by about half of its enthalpy's mean size, so a lack of growth, or etching, may be false even where they agree. This model missed our pass mark against published processes (70% of each outcome right, and temperatures within 50 K, better than guessing their median and 75% in order). So did an earlier version, whose cases guided its changes. It ran at its own doses, on flat faces, and is fitted to no case, but wasn't built blind to any. Growth counted, self-limited or not, at any temperature that the paper tried, unless one foreign solid stayed favoured. The figures are rev-vdW-DF2's. Its new cases are too few for a pass. Of 6 processes that grew the metal, it grew it in 3, but all of those are just old cases with one more dose. In 6 that grew an oxide or a nitride, it grew no metal, but nothing else either. For 7 precursors, its temperatures of decomposition were a mean 219 K from the published ones (42% of the absolute temperature; +162 K with its sign), or 120 K (23%; +40 K) if their carbon can become graphite, against 85 K for guessing their median. Many of the published ones are only upper bounds, and one is disputed. On the old cases, which are no test of the changes, it grew the metal in 19 of the 24 that did (RPBE in 4, and rev-vdW-DF2 in 2 if every adsorbate crowds every other), and wrongly in 3 of the 11 that didn't. It was off by 78 K (16%; +58 K) in 18 lowest reported temperatures of growth, against 47 K for guessing, and by 267 K (50%; +255 K) in 8 of decomposition, or 126 K (24%; +37 K) with graphite, against 86 K. Temperatures outside 50 to 650 °C count as those ends, and without graphite 9 of the 15 precursors didn't decompose below 650 °C. Most of the processes that grew the metal burn the ligands of Ru, Rh or Ir, and none confirms the model's growth from a chloride, or of a silicide or an aluminide. The model also missed our pass mark on published processes for Co, Cu, Ni, Pt, W and four nitrides, with no silicide or aluminide among them. They were listed beforehand, but the model was then changed after runs on closely related cycles, and a few weren't calculated. In rev-vdW-DF2 it grew the metal in 13 of 15 that did (7 if every adsorbate crowds every other, and 4 in RPBE), though two of those were only a Cu precursor's own decomposition. The count stayed at 13 until more of nitrogen's steps were added, which made it 14, but that came after these results had been seen, so the gain is no test. It grew the metal in just 2 of 12 more that had been set aside as poorer tests. It grew a conducting nitride in 2 of 10 that did, and only from 450 °C. Of 28 that gave an oxide, another nitride or nothing, it wrongly grew the conductor in 11 (4 with that crowding), and nothing in 14. With O₂ or O₃ as the only co-reactant, all 12 processes of Co, Cu, Ni and W really gave oxides, but it gave the metal in 7. It was off by a mean 122 K (23% of the absolute temperature; +89 K with its sign) in 11 lowest reported temperatures of growth, most of all on the nitrides, against 79 K for guessing their median. In 11 temperatures of decomposition, many only bounds and none on Cu or Ni, it was off by 264 K (51%; +264 K), or 135 K (26%; +84 K) with graphite, against 66 K. Those figures count as 650 °C the 2 that didn't grow below that, and the 7 that didn't decompose (1 with graphite)."], "members": [{"member": "η₂-CuAl(001)", "note": "No temperature can be given in rev-vdW-DF2, r²SCAN+rVV10 and optB88-vdW. Any metal from the precursor by itself grows at this compound face's rates, though it would soon cover the face, so such growth may be false. The precursor's carbon has no sink in the model's main runs, so any that stays shuts the face, and limits the growth by assumption. A lack of deposition by the precursor alone, or a window's upper end, is therefore no sign that it's stable. In the other limit, if its carbon can also become graphite with no barrier, which may be too easy, the precursor alone still stops up to 650 °C in rev-vdW-DF2. Other residues, or fragments that don't reach bare C, can still shut the face, so that is no sign of stability either. Near or below the simulated amounts of O*, DFT's layers rebuild the face or react, so their saturation is unsure, and a real face may go on reacting.", "RPBE": 898.0}, {"member": "θ-CuAl₂(001)", "note": "No temperature can be given in rev-vdW-DF2, r²SCAN+rVV10, optB88-vdW and RPBE. As the precursor lands, a ligand already lets go of much of its hold on the metal, so its binding includes that, and its first barriers aren't those of the whole molecule. Whether a search finds such a form is partly chance, and can make similar precursors' binding differ by over 2 eV. The precursor's carbon has no sink in the model's main runs, so any that stays shuts the face, and limits the growth by assumption. A lack of deposition by the precursor alone, or a window's upper end, is therefore no sign that it's stable. In the other limit, if its carbon can also become graphite with no barrier, which may be too easy, the precursor alone still stops up to 650 °C in rev-vdW-DF2. Other residues, or fragments that don't reach bare C, can still shut the face, so that is no sign of stability either. Near or below the simulated amounts of Cu* and O*, DFT's layers rebuild the face or react, so their saturation is unsure, and a real face may go on reacting."}, {"member": "θ-CuAl₂(101)", "note": "With shared crowding, 923 K. Any metal from the precursor by itself grows at this compound face's rates, though it would soon cover the face, so such growth may be false. As the precursor lands, a ligand already lets go of much of its hold on the metal, so its binding includes that, and its first barriers aren't those of the whole molecule. Whether a search finds such a form is partly chance, and can make similar precursors' binding differ by over 2 eV. The precursor's carbon has no sink in the model's main runs, so any that stays shuts the face, and limits the growth by assumption. A lack of deposition by the precursor alone, or a window's upper end, is therefore no sign that it's stable. In the other limit, if its carbon can also become graphite with no barrier, which may be too easy, the precursor alone still stops up to 650 °C in rev-vdW-DF2. Other residues, or fragments that don't reach bare C, can still shut the face, so that is no sign of stability either. Near or below the simulated amounts of Cu* and O*, DFT's layers rebuild the face or react, so their saturation is unsure, and a real face may go on reacting.", "rev-vdW-DF2": 848.0, "r²SCAN+rVV10": 923.0, "optB88-vdW": 873.0, "RPBE": 873.0}]}, {"quantity": "the lowest temperature at which one dose of the precursor by itself leaves a C atom a nm² in broken ligands, in K", "methods_and_checks": ["Our own mean-field simulations of thermal ALD on one face of the film, every 25 °C from 50 to 650 °C, with rate constants from plane-wave DFT: rev-vdW-DF2's structures and vibrations, and each functional's single points. Doses are 10 Pa of the precursor for 2 s and 100 Pa of each co-reactant for 10 s. optB88-vdW is close kin to rev-vdW-DF2, and RPBE has no dispersion, which can give a molecule a false barrier to landing. The model has only the film's own surface and buries free carbon only where a quantity says so, so it can miss the decomposition that ends a real window. It assumes that by-products never return, so that an uphill cycle can run, that a dose of Si or B limits itself, and that just one layer of a compound film can react in a cycle, and mixes freely. It also assumes that H and a co-reactant's own species don't crowd the precursor's, though in DFT's layers they do. Many windows rest on that, so a note gives rev-vdW-DF2's value with shared crowding where it differs. Each cycle has its own list of steps, whose choice can change a carbon-bearing precursor's growth hundreds of times, and decide whether there is any. A full layer can jam, since a step's products need their whole size in it, which can give a false lack of growth. Growth can be very sensitive to those sizes: making one residue 7% smaller cut one cycle's a hundredfold, and giving fragments that differ only in H their own sizes, in place of one, moved some onsets by over 200 K, in several functionals alike. Growth counts as the film's where it's near its composition, the precursor doesn't go on depositing with its residues, and no one foreign solid stays favoured, with over one atom a nm² of its foreign elements on the face, through all the doses (in unlimited growth, the precursor's) of the last cycle, or of most of the last ones where they swing. One usually is after some dose, so a real film may be impure. Growth doesn't count as self-limited where a longer dose of the precursor, or of a co-reactant with Al or Zn, was found to raise the deposit steeply, to several layers. All four functionals put every checked deposition from a halide, a carbonyl or RuO4 too far uphill, by about half of its enthalpy's mean size, so a lack of growth, or etching, may be false even where they agree. This model missed our pass mark against published processes (70% of each outcome right, and temperatures within 50 K, better than guessing their median and 75% in order). So did an earlier version, whose cases guided its changes. It ran at its own doses, on flat faces, and is fitted to no case, but wasn't built blind to any. Growth counted, self-limited or not, at any temperature that the paper tried, unless one foreign solid stayed favoured. The figures are rev-vdW-DF2's. Its new cases are too few for a pass. Of 6 processes that grew the metal, it grew it in 3, but all of those are just old cases with one more dose. In 6 that grew an oxide or a nitride, it grew no metal, but nothing else either. For 7 precursors, its temperatures of decomposition were a mean 219 K from the published ones (42% of the absolute temperature; +162 K with its sign), or 120 K (23%; +40 K) if their carbon can become graphite, against 85 K for guessing their median. Many of the published ones are only upper bounds, and one is disputed. On the old cases, which are no test of the changes, it grew the metal in 19 of the 24 that did (RPBE in 4, and rev-vdW-DF2 in 2 if every adsorbate crowds every other), and wrongly in 3 of the 11 that didn't. It was off by 78 K (16%; +58 K) in 18 lowest reported temperatures of growth, against 47 K for guessing, and by 267 K (50%; +255 K) in 8 of decomposition, or 126 K (24%; +37 K) with graphite, against 86 K. Temperatures outside 50 to 650 °C count as those ends, and without graphite 9 of the 15 precursors didn't decompose below 650 °C. Most of the processes that grew the metal burn the ligands of Ru, Rh or Ir, and none confirms the model's growth from a chloride, or of a silicide or an aluminide. The model also missed our pass mark on published processes for Co, Cu, Ni, Pt, W and four nitrides, with no silicide or aluminide among them. They were listed beforehand, but the model was then changed after runs on closely related cycles, and a few weren't calculated. In rev-vdW-DF2 it grew the metal in 13 of 15 that did (7 if every adsorbate crowds every other, and 4 in RPBE), though two of those were only a Cu precursor's own decomposition. The count stayed at 13 until more of nitrogen's steps were added, which made it 14, but that came after these results had been seen, so the gain is no test. It grew the metal in just 2 of 12 more that had been set aside as poorer tests. It grew a conducting nitride in 2 of 10 that did, and only from 450 °C. Of 28 that gave an oxide, another nitride or nothing, it wrongly grew the conductor in 11 (4 with that crowding), and nothing in 14. With O₂ or O₃ as the only co-reactant, all 12 processes of Co, Cu, Ni and W really gave oxides, but it gave the metal in 7. It was off by a mean 122 K (23% of the absolute temperature; +89 K with its sign) in 11 lowest reported temperatures of growth, most of all on the nitrides, against 79 K for guessing their median. In 11 temperatures of decomposition, many only bounds and none on Cu or Ni, it was off by 264 K (51%; +264 K), or 135 K (26%; +84 K) with graphite, against 66 K. Those figures count as 650 °C the 2 that didn't grow below that, and the 7 that didn't decompose (1 with graphite)."], "members": [{"member": "η₂-CuAl(001)", "note": "Perhaps lower in rev-vdW-DF2, r²SCAN+rVV10, optB88-vdW and RPBE. Any metal from the precursor by itself grows at this compound face's rates, though it would soon cover the face, so such growth may be false. The precursor's carbon has no sink in the model's main runs, so any that stays shuts the face, and limits the growth by assumption. A lack of deposition by the precursor alone, or a window's upper end, is therefore no sign that it's stable. In the other limit, if its carbon can also become graphite with no barrier, which may be too easy, the precursor alone still stops up to 650 °C in rev-vdW-DF2. Other residues, or fragments that don't reach bare C, can still shut the face, so that is no sign of stability either. Near or below the simulated amounts of O*, DFT's layers rebuild the face or react, so their saturation is unsure, and a real face may go on reacting.", "rev-vdW-DF2": 323.0, "r²SCAN+rVV10": 323.0, "optB88-vdW": 323.0, "RPBE": 323.0}, {"member": "θ-CuAl₂(001)", "note": "Perhaps lower in rev-vdW-DF2, r²SCAN+rVV10, optB88-vdW and RPBE. As the precursor lands, a ligand already lets go of much of its hold on the metal, so its binding includes that, and its first barriers aren't those of the whole molecule. Whether a search finds such a form is partly chance, and can make similar precursors' binding differ by over 2 eV. The precursor's carbon has no sink in the model's main runs, so any that stays shuts the face, and limits the growth by assumption. A lack of deposition by the precursor alone, or a window's upper end, is therefore no sign that it's stable. In the other limit, if its carbon can also become graphite with no barrier, which may be too easy, the precursor alone still stops up to 650 °C in rev-vdW-DF2. Other residues, or fragments that don't reach bare C, can still shut the face, so that is no sign of stability either. Near or below the simulated amounts of Cu* and O*, DFT's layers rebuild the face or react, so their saturation is unsure, and a real face may go on reacting.", "rev-vdW-DF2": 323.0, "r²SCAN+rVV10": 323.0, "optB88-vdW": 323.0, "RPBE": 323.0}, {"member": "θ-CuAl₂(101)", "note": "Perhaps lower in rev-vdW-DF2, r²SCAN+rVV10 and optB88-vdW. Any metal from the precursor by itself grows at this compound face's rates, though it would soon cover the face, so such growth may be false. As the precursor lands, a ligand already lets go of much of its hold on the metal, so its binding includes that, and its first barriers aren't those of the whole molecule. Whether a search finds such a form is partly chance, and can make similar precursors' binding differ by over 2 eV. The precursor's carbon has no sink in the model's main runs, so any that stays shuts the face, and limits the growth by assumption. A lack of deposition by the precursor alone, or a window's upper end, is therefore no sign that it's stable. In the other limit, if its carbon can also become graphite with no barrier, which may be too easy, the precursor alone still stops up to 650 °C in rev-vdW-DF2. Other residues, or fragments that don't reach bare C, can still shut the face, so that is no sign of stability either. Near or below the simulated amounts of Cu* and O*, DFT's layers rebuild the face or react, so their saturation is unsure, and a real face may go on reacting.", "rev-vdW-DF2": 323.0, "r²SCAN+rVV10": 323.0, "optB88-vdW": 323.0, "RPBE": 373.0}], "agreement": {"margin": 25.0, "all methods but RPBE": {"on_each_member's_sign": {"agree": 3, "disagree": 0}, "on_each_pair's_order": {"agree": 0, "disagree": 0, "too_close_to_tell": 3}}, "all methods": {"on_each_member's_sign": {"agree": 3, "disagree": 0}, "on_each_pair's_order": {"agree": 0, "disagree": 0, "too_close_to_tell": 3}}, "r²SCAN+rVV10 against rev-vdW-DF2": {"on_each_member's_sign": {"agree": 3, "disagree": 0}, "on_each_pair's_order": {"agree": 0, "disagree": 0, "too_close_to_tell": 3}, "mean_difference": 0.0, "mean_absolute_difference_as_percent_of_the_mean_size": 0.0, "mean_absolute_difference_in_changes_between_members_as_percent_of_their_mean_size": null}, "optB88-vdW against rev-vdW-DF2": {"on_each_member's_sign": {"agree": 3, "disagree": 0}, "on_each_pair's_order": {"agree": 0, "disagree": 0, "too_close_to_tell": 3}, "mean_difference": 0.0, "mean_absolute_difference_as_percent_of_the_mean_size": 0.0, "mean_absolute_difference_in_changes_between_members_as_percent_of_their_mean_size": null}, "RPBE against rev-vdW-DF2": {"on_each_member's_sign": {"agree": 3, "disagree": 0}, "on_each_pair's_order": {"agree": 0, "disagree": 0, "too_close_to_tell": 3}, "mean_difference": 16.7, "mean_absolute_difference_as_percent_of_the_mean_size": 5.2, "mean_absolute_difference_in_changes_between_members_as_percent_of_their_mean_size": null}}}, {"quantity": "the width of the film's window of self-limited growth up to 400 °C, in K (25 for each temperature in it)", "methods_and_checks": ["Our own mean-field simulations of thermal ALD on one face of the film, every 25 °C from 50 to 650 °C, with rate constants from plane-wave DFT: rev-vdW-DF2's structures and vibrations, and each functional's single points. Doses are 10 Pa of the precursor for 2 s and 100 Pa of each co-reactant for 10 s. optB88-vdW is close kin to rev-vdW-DF2, and RPBE has no dispersion, which can give a molecule a false barrier to landing. The model has only the film's own surface and buries free carbon only where a quantity says so, so it can miss the decomposition that ends a real window. It assumes that by-products never return, so that an uphill cycle can run, that a dose of Si or B limits itself, and that just one layer of a compound film can react in a cycle, and mixes freely. It also assumes that H and a co-reactant's own species don't crowd the precursor's, though in DFT's layers they do. Many windows rest on that, so a note gives rev-vdW-DF2's value with shared crowding where it differs. Each cycle has its own list of steps, whose choice can change a carbon-bearing precursor's growth hundreds of times, and decide whether there is any. A full layer can jam, since a step's products need their whole size in it, which can give a false lack of growth. Growth can be very sensitive to those sizes: making one residue 7% smaller cut one cycle's a hundredfold, and giving fragments that differ only in H their own sizes, in place of one, moved some onsets by over 200 K, in several functionals alike. Growth counts as the film's where it's near its composition, the precursor doesn't go on depositing with its residues, and no one foreign solid stays favoured, with over one atom a nm² of its foreign elements on the face, through all the doses (in unlimited growth, the precursor's) of the last cycle, or of most of the last ones where they swing. One usually is after some dose, so a real film may be impure. Growth doesn't count as self-limited where a longer dose of the precursor, or of a co-reactant with Al or Zn, was found to raise the deposit steeply, to several layers. All four functionals put every checked deposition from a halide, a carbonyl or RuO4 too far uphill, by about half of its enthalpy's mean size, so a lack of growth, or etching, may be false even where they agree. This model missed our pass mark against published processes (70% of each outcome right, and temperatures within 50 K, better than guessing their median and 75% in order). So did an earlier version, whose cases guided its changes. It ran at its own doses, on flat faces, and is fitted to no case, but wasn't built blind to any. Growth counted, self-limited or not, at any temperature that the paper tried, unless one foreign solid stayed favoured. The figures are rev-vdW-DF2's. Its new cases are too few for a pass. Of 6 processes that grew the metal, it grew it in 3, but all of those are just old cases with one more dose. In 6 that grew an oxide or a nitride, it grew no metal, but nothing else either. For 7 precursors, its temperatures of decomposition were a mean 219 K from the published ones (42% of the absolute temperature; +162 K with its sign), or 120 K (23%; +40 K) if their carbon can become graphite, against 85 K for guessing their median. Many of the published ones are only upper bounds, and one is disputed. On the old cases, which are no test of the changes, it grew the metal in 19 of the 24 that did (RPBE in 4, and rev-vdW-DF2 in 2 if every adsorbate crowds every other), and wrongly in 3 of the 11 that didn't. It was off by 78 K (16%; +58 K) in 18 lowest reported temperatures of growth, against 47 K for guessing, and by 267 K (50%; +255 K) in 8 of decomposition, or 126 K (24%; +37 K) with graphite, against 86 K. Temperatures outside 50 to 650 °C count as those ends, and without graphite 9 of the 15 precursors didn't decompose below 650 °C. Most of the processes that grew the metal burn the ligands of Ru, Rh or Ir, and none confirms the model's growth from a chloride, or of a silicide or an aluminide. The model also missed our pass mark on published processes for Co, Cu, Ni, Pt, W and four nitrides, with no silicide or aluminide among them. They were listed beforehand, but the model was then changed after runs on closely related cycles, and a few weren't calculated. In rev-vdW-DF2 it grew the metal in 13 of 15 that did (7 if every adsorbate crowds every other, and 4 in RPBE), though two of those were only a Cu precursor's own decomposition. The count stayed at 13 until more of nitrogen's steps were added, which made it 14, but that came after these results had been seen, so the gain is no test. It grew the metal in just 2 of 12 more that had been set aside as poorer tests. It grew a conducting nitride in 2 of 10 that did, and only from 450 °C. Of 28 that gave an oxide, another nitride or nothing, it wrongly grew the conductor in 11 (4 with that crowding), and nothing in 14. With O₂ or O₃ as the only co-reactant, all 12 processes of Co, Cu, Ni and W really gave oxides, but it gave the metal in 7. It was off by a mean 122 K (23% of the absolute temperature; +89 K with its sign) in 11 lowest reported temperatures of growth, most of all on the nitrides, against 79 K for guessing their median. In 11 temperatures of decomposition, many only bounds and none on Cu or Ni, it was off by 264 K (51%; +264 K), or 135 K (26%; +84 K) with graphite, against 66 K. Those figures count as 650 °C the 2 that didn't grow below that, and the 7 that didn't decompose (1 with graphite)."], "members": [{"member": "η₂-CuAl(001)", "note": "Any metal from the precursor by itself grows at this compound face's rates, though it would soon cover the face, so such growth may be false. The precursor's carbon has no sink in the model's main runs, so any that stays shuts the face, and limits the growth by assumption. A lack of deposition by the precursor alone, or a window's upper end, is therefore no sign that it's stable. In the other limit, if its carbon can also become graphite with no barrier, which may be too easy, the precursor alone still stops up to 650 °C in rev-vdW-DF2. Other residues, or fragments that don't reach bare C, can still shut the face, so that is no sign of stability either. Near or below the simulated amounts of O*, DFT's layers rebuild the face or react, so their saturation is unsure, and a real face may go on reacting.", "rev-vdW-DF2": 0.0, "r²SCAN+rVV10": 0.0, "optB88-vdW": 0.0, "RPBE": 0.0}, {"member": "θ-CuAl₂(001)", "note": "As the precursor lands, a ligand already lets go of much of its hold on the metal, so its binding includes that, and its first barriers aren't those of the whole molecule. Whether a search finds such a form is partly chance, and can make similar precursors' binding differ by over 2 eV. The precursor's carbon has no sink in the model's main runs, so any that stays shuts the face, and limits the growth by assumption. A lack of deposition by the precursor alone, or a window's upper end, is therefore no sign that it's stable. In the other limit, if its carbon can also become graphite with no barrier, which may be too easy, the precursor alone still stops up to 650 °C in rev-vdW-DF2. Other residues, or fragments that don't reach bare C, can still shut the face, so that is no sign of stability either. At 200 °C in optB88-vdW the cycles don't settle, but swing, and their mean is given. Such swings need the model's uniform layer, and may not be real. Near or below the simulated amounts of Cu* and O*, DFT's layers rebuild the face or react, so their saturation is unsure, and a real face may go on reacting.", "rev-vdW-DF2": 0.0, "r²SCAN+rVV10": 0.0, "optB88-vdW": 0.0, "RPBE": 0.0}, {"member": "θ-CuAl₂(101)", "note": "Any metal from the precursor by itself grows at this compound face's rates, though it would soon cover the face, so such growth may be false. As the precursor lands, a ligand already lets go of much of its hold on the metal, so its binding includes that, and its first barriers aren't those of the whole molecule. Whether a search finds such a form is partly chance, and can make similar precursors' binding differ by over 2 eV. The precursor's carbon has no sink in the model's main runs, so any that stays shuts the face, and limits the growth by assumption. A lack of deposition by the precursor alone, or a window's upper end, is therefore no sign that it's stable. In the other limit, if its carbon can also become graphite with no barrier, which may be too easy, the precursor alone still stops up to 650 °C in rev-vdW-DF2. Other residues, or fragments that don't reach bare C, can still shut the face, so that is no sign of stability either. Near or below the simulated amounts of Cu* and O*, DFT's layers rebuild the face or react, so their saturation is unsure, and a real face may go on reacting.", "rev-vdW-DF2": 0.0, "r²SCAN+rVV10": 0.0, "optB88-vdW": 0.0, "RPBE": 0.0}], "agreement": {"margin": 25.0, "all methods but RPBE": {"on_each_member's_sign": {"agree": 0, "disagree": 0, "too_close_to_tell": 3}, "on_each_pair's_order": {"agree": 0, "disagree": 0, "too_close_to_tell": 3}}, "all methods": {"on_each_member's_sign": {"agree": 0, "disagree": 0, "too_close_to_tell": 3}, "on_each_pair's_order": {"agree": 0, "disagree": 0, "too_close_to_tell": 3}}, "r²SCAN+rVV10 against rev-vdW-DF2": {"on_each_member's_sign": {"agree": 0, "disagree": 0, "too_close_to_tell": 3}, "on_each_pair's_order": {"agree": 0, "disagree": 0, "too_close_to_tell": 3}, "mean_difference": 0.0, "mean_absolute_difference_as_percent_of_the_mean_size": null, "mean_absolute_difference_in_changes_between_members_as_percent_of_their_mean_size": null}, "optB88-vdW against rev-vdW-DF2": {"on_each_member's_sign": {"agree": 0, "disagree": 0, "too_close_to_tell": 3}, "on_each_pair's_order": {"agree": 0, "disagree": 0, "too_close_to_tell": 3}, "mean_difference": 0.0, "mean_absolute_difference_as_percent_of_the_mean_size": null, "mean_absolute_difference_in_changes_between_members_as_percent_of_their_mean_size": null}, "RPBE against rev-vdW-DF2": {"on_each_member's_sign": {"agree": 0, "disagree": 0, "too_close_to_tell": 3}, "on_each_pair's_order": {"agree": 0, "disagree": 0, "too_close_to_tell": 3}, "mean_difference": 0.0, "mean_absolute_difference_as_percent_of_the_mean_size": null, "mean_absolute_difference_in_changes_between_members_as_percent_of_their_mean_size": null}}}]}